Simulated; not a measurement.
{"material": "amorphous Si₈₀Sc₂₀ oxynitride with 30% N", "family": "silicate, aluminate and oxynitride glasses", "design": {"Al": 0, "Mg": 0, "Sr": 0, "La": 0, "Y": 0, "Sc": 20, "Ta": 0, "Ti": 0, "nitrogen": 30}, "nominal_atomic_percent": {"Si": 30.16, "Sc": 7.54, "O": 43.61, "N": 18.69}, "method": "One small cell of this glass, which a learned potential quenched from the melt. r²SCAN in the DFT code relaxed the atoms without spin, in a cell whose volume the potential had set, and HSE06 was run on the result. A gap lies between a cell's highest filled and lowest empty levels at Γ, so tail and defect states count. The formation energy is from the elements' crystals and O₂ and N₂ molecules, with no correction. The quench is many orders of magnitude faster than any real melt's, and the glass has no hydrogen or pores, so a deposited film may be denser or lighter. This composition may crystallise, unmix or lose nitrogen when it is really melted.", "check_against_measurements": "None of these values has been checked against measurements.", "atoms_in_the_cell": {"N": 14, "O": 34, "Sc": 6, "Si": 23}, "shows_crystalline_order": false, "formation_energy_ev_per_atom": -2.421, "r2scan_gap_ev": 3.585, "hse06_gap_ev": 4.691, "relaxation": {"converged": true, "steps": 11, "energy_change_ev": -0.173, "largest_force_left_ev_per_angstrom": 0.068}, "structure_from_the_learned_potential": {"cubic_cell_side_angstrom": 9.951, "positions_angstrom": {"N": [[2.137, 0.067, 9.672], [0.516, 0.011, 4.251], [5.148, 1.613, 5.88], [1.579, 5.152, 4.614], [6.528, 3.616, 0.581], [9.326, 0.275, 0.136], [0.947, 8.634, 1.82], [8.029, 8.824, 8.277], [1.574, 2.758, 4.062], [9.362, 4.63, 8.703], [1.213, 2.689, 9.463], [4.609, 6.663, 5.835], [9.231, 3.781, 1.421], [0.608, 9.56, 7.363]], "O": [[9.827, 7.275, 3.881], [7.845, 1.596, 2.049], [5.23, 2.024, 2.723], [8.386, 9.104, 2.473], [5.035, 4.788, 7.944], [2.39, 0.877, 5.848], [6.917, 6.477, 3.738], [8.075, 6.28, 0.156], [4.943, 8.276, 2.233], [0.914, 1.466, 1.9], [3.125, 8.242, 7.78], [1.987, 3.945, 1.743], [8.891, 4.97, 4.732], [0.576, 5.975, 1.053], [6.774, 9.32, 5.203], [5.627, 9.71, 7.782], [2.997, 7.289, 0.739], [4.972, 5.707, 1.042], [3.677, 2.015, 0.615], [0.036, 6.613, 6.433], [8.993, 1.79, 7.963], [6.29, 4.594, 5.476], [3.245, 3.373, 5.967], [6.609, 9.882, 0.43], [3.897, 4.25, 3.332], [2.963, 0.502, 3.026], [2.083, 8.159, 5.504], [4.371, 9.116, 5.543], [0.944, 7.674, 9.19], [5.546, 7.732, 9.598], [3.457, 1.777, 8.033], [6.966, 6.271, 7.413], [0.726, 3.326, 6.758], [7.094, 3.794, 3.253]], "Sc": [[5.233, 3.046, 4.419], [8.835, 6.774, 7.978], [4.509, 0.486, 1.852], [6.333, 5.326, 9.41], [4.669, 3.634, 1.447], [5.701, 7.903, 4.243]], "Si": [[0.774, 3.023, 1.137], [7.37, 5.061, 4.275], [0.015, 3.136, 8.221], [2.637, 1.698, 9.378], [9.143, 0.166, 8.331], [8.024, 0.21, 1.26], [0.87, 0.078, 0.867], [1.601, 1.163, 3.524], [0.152, 6.077, 4.937], [1.782, 8.866, 8.422], [5.623, 5.618, 6.7], [7.631, 3.18, 1.741], [5.667, 0.032, 6.153], [2.267, 4.189, 3.335], [1.387, 7.322, 0.809], [4.607, 7.275, 0.969], [3.593, 1.838, 6.452], [3.531, 7.871, 6.23], [1.669, 3.657, 5.533], [6.487, 8.968, 8.943], [1.293, 9.586, 5.761], [9.831, 8.707, 3.184], [9.256, 5.175, 0.347]]}}, "structure_relaxed_by_dft": {"cubic_cell_side_angstrom": 9.951, "positions_angstrom": {"N": [[2.177, 0.039, 9.739], [0.485, 9.896, 4.267], [5.098, 1.612, 5.823], [1.575, 5.164, 4.623], [6.528, 3.603, 0.599], [9.352, 0.278, 0.145], [0.941, 8.613, 1.836], [8.037, 8.85, 8.258], [1.531, 2.772, 4.062], [9.354, 4.63, 8.708], [1.205, 2.66, 9.486], [4.632, 6.662, 5.848], [9.233, 3.778, 1.42], [0.667, 9.59, 7.398]], "O": [[9.775, 7.242, 3.854], [7.868, 1.604, 2.074], [5.204, 2.069, 2.681], [8.376, 9.111, 2.462], [5.045, 4.797, 7.971], [2.326, 0.881, 5.602], [6.901, 6.467, 3.762], [8.098, 6.288, 0.18], [4.96, 8.326, 2.211], [0.939, 1.448, 1.939], [3.155, 8.255, 7.795], [1.998, 3.928, 1.742], [8.886, 4.973, 4.763], [0.606, 5.971, 1.073], [6.778, 9.326, 5.21], [5.644, 9.783, 7.777], [3.026, 7.268, 0.763], [5.032, 5.747, 1.024], [3.749, 2.027, 0.5], [0.025, 6.641, 6.429], [8.996, 1.787, 7.967], [6.286, 4.578, 5.495], [3.205, 3.363, 5.954], [6.627, 9.942, 0.425], [3.883, 4.267, 3.335], [2.979, 0.492, 3.034], [2.092, 8.134, 5.525], [4.364, 9.123, 5.57], [0.966, 7.676, 9.21], [5.535, 7.811, 9.568], [3.236, 1.597, 7.897], [6.984, 6.248, 7.399], [0.729, 3.315, 6.781], [7.088, 3.793, 3.276]], "Sc": [[5.231, 3.076, 4.388], [8.805, 6.78, 7.972], [4.472, 0.523, 1.825], [6.382, 5.301, 9.414], [4.675, 3.671, 1.401], [5.719, 7.91, 4.245]], "Si": [[0.766, 2.99, 1.173], [7.362, 5.057, 4.305], [0.005, 3.136, 8.241], [2.616, 1.672, 9.353], [9.157, 0.173, 8.339], [8.036, 0.23, 1.258], [0.885, 0.08, 0.908], [1.668, 1.122, 3.703], [0.141, 6.08, 4.946], [1.818, 8.861, 8.46], [5.623, 5.603, 6.714], [7.632, 3.182, 1.757], [5.66, 0.05, 6.144], [2.258, 4.173, 3.333], [1.415, 7.317, 0.816], [4.653, 7.307, 0.957], [3.534, 1.813, 6.356], [3.551, 7.864, 6.245], [1.625, 3.67, 5.535], [6.503, 9.032, 8.941], [1.251, 9.521, 5.77], [9.804, 8.682, 3.171], [9.274, 5.18, 0.352]]}}, "run_times": ["a learned potential's quench at 7 K/ps in LAMMPS, 4 melts to a run, 4 runs (398 to 403 atoms): 3,990 to 4,404 s each on 4 vCPUs (AMD EPYC).", "a learned potential's quench of 6 small cells in LAMMPS (77 atoms): 195 s on 4 vCPUs (AMD EPYC).", "r²SCAN relaxation, 6 runs (77 to 82 atoms): 31 to 60 s each on 16 vCPUs (Intel Xeon).", "r²SCAN single point, 6 runs (77 to 82 atoms): 9 to 15 s each on 16 vCPUs (Intel Xeon).", "HSE06 single point, 6 runs (77 to 82 atoms): 20 to 35 s each on 16 vCPUs (Intel Xeon)."]}